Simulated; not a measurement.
{"formula": "BaHf3N4", "space_group": "P6_3/mmc", "property": "Bader charges", "method": {"name": "r²SCAN, with Bader's analysis of the density", "program": "our DFT code", "known_error": "In our tests on over 100 crystals, our DFT code's and VASP's mean charges of an element differed by 0.01 e in the median, and by about 0.3 e at most, in perchlorates, where our DFT code's match a calculation with all the electrons."}, "notes": ["Sites are numbered by element in the order of the structure's list, and are given only where an element's atoms differ by 0.05 e or more.", "A Bader charge is not an oxidation state: in a salt it's usually smaller, and in an alloy it also counts how the atoms share the space.", "Our own script averages the atoms' charges, and gives any maximum of the density on a bond between two like atoms of a non-metal or metalloid to those atoms.", "Electrons between the atoms, as in an electride, count as an atom's unless the density has a maximum there.", "The values leave out spin–orbit coupling."], "values": {"mean_charges_e": {"Ba": 1.09, "Hf": 2.19, "N": -1.92}, "charges_of_unlike_sites_e": {"Hf1": 2.08, "Hf2": 2.25, "N1": -1.84, "N2": -1.99}, "mean_basin_volumes_Å3": {"Ba": 21.1, "Hf": 11.1, "N": 13.3}}, "structure": {"cell": {"a": 3.272, "c": 23.224}, "sites": [["Ba", "2c", "1/3", "2/3", 0.25], ["Hf", "2a", 0, 0, 0], ["Hf", "4f", "1/3", "2/3", 0.6141], ["N", "4e", 0, 0, 0.1605], ["N", "4f", "1/3", "2/3", 0.0554]], "relaxed_in": "r²SCAN", "starting_structure": "a guess, made by putting other elements into a known structure and scaling its cell"}, "ground_state": {"method": "r²SCAN", "program": "our DFT code", "energy_above_hull_meV_per_atom": 64, "magnetic_order": "none"}, "run_times": {"this_property": ["Our DFT code, r²SCAN single point with Bader charges (16 atoms, 675 k-points): 66 s on 4 vCPUs (Intel Xeon)."]}}